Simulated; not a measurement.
{"subject": "a clean grain boundary", "material": "TiSi2 (C54)", "boundary": "(012) twin boundary", "method": "Plane-wave PAW DFT in our DFT code, at 0 K, without vibrations or spin–orbit coupling. The cell is a periodic bicrystal of 90 atoms, with two equivalent boundaries about 14 Å apart. r²SCAN relaxed its atoms (to 0.01 eV/Å, from a shaken start in place of the program's test for saddles) and its third vector, with the other two held at r²SCAN's bulk lattice. The boundary's energy is the bicrystal's excess over the perfect crystal, on the same k-points in the plane. The work of separation is the energy to part one boundary into two faces in the same repeat, so it has no plastic work and no larger reconstruction. The faces are as the cut leaves them, and may keep part of the boundary. r²SCAN relaxed the faces on a coarser mesh, and their energy is on the bicrystal's. The values in PBEsol and RPBE are single points on r²SCAN's structures, scaled evenly to each method's own bulk volume. The bicrystal's mesh has 80 k-points, a Gaussian smearing of 0.15 eV is extrapolated to none, and the smooth cutoff's middle is 450 eV in r²SCAN, 450 eV in PBEsol and 450 eV in RPBE. The search for lower electronic states was on for these energies.", "search": "Potentials only proposed the structures. 741 trials, many with annealing, varied the grains' slide and the boundary's number of atoms, in repeats of up to 2 coincidence cells, at the crystal's own composition. Most ran on the learned potential NEP89, and the learned potential PET-MAD ranked the best. The first two searches, which were independent, ended on the same energy. r²SCAN relaxed 4 candidates, and this is the lowest that ended soundly, or the simplest within 0.003 J/m² plus 0.7% of it. The cut is the weakest that the potential found among 63 flat and wavy ones, with the two weakest compared in r²SCAN.", "lab_check": "Our energies of conducting compounds' boundaries have no lab check, as we found no usable measurement.", "our_tests": "These are of samples from all our crystals. Of 62 boundaries searched again, about three times as long and from other seeds, 4 fell by 3 to 5% in energy and no other by over 1%. In 30, grains 1.7 times as thick changed the energy by 1.3% on average (at most 6.5%), and the excess volume by 0.03 Å (10% of its mean). Relaxing 13 again, with no symmetry and the program's own tolerances and test for saddles, left 12 within 0.5%, while one grain of the other transformed. On six, VASP's r²SCAN was within 3% of our DFT code's in the work of separation, and in the energy within 4%, or 0.003 J/m² for a twin of 0.02.", "doubts": ["Its work of separation is an upper bound, as a larger repeat or a further search may find a weaker cut."], "geometry": {"relation": "The upper grain is the lower one turned by 180° about the boundary's normal.", "disorientation_deg": 55, "lower_grain's_directions": {"x": "[100]", "y": "[02-1]"}, "r²SCAN_lattice_constants_A": [4.779, 8.228, 8.521], "space_group": "Fddd", "in_series": ["twins by 180° about the boundary's normal"]}, "boundary_energy_J_m2": {"r²SCAN": 1.389, "PBEsol": 1.509, "RPBE": 1.324}, "work_of_separation_J_m2": {"r²SCAN": 2.82, "PBEsol": 3.2, "RPBE": 2.37}, "agreement": "The methods agree on the sign of the boundary's energy, and span 13% of r²SCAN's value. The methods agree on the sign of the work of separation, and span 29% of r²SCAN's value.", "r²SCAN_form": {"about": "A bond joins unlike atoms within 3.47 Å, so any between like atoms go uncounted. An atom is disturbed if its nearest shells, of twelve or more atoms, lie, as a root mean square, over a tenth of the shortest bond from their places in either grain. A hole's radius is the distance from its middle to the nearest nucleus. Counts are for one boundary.", "excess_volume_A3_per_A2": 0.17, "repeat_in_coincidence_cells": 1, "repeat's_area_A2": 44.3, "the_boundary's_plane_is": "no mirror or glide plane", "disturbed_atoms_per_nm2": 51.9, "net_bonds_missing_per_nm2": 2.3, "bonds_cut_in_separation_per_nm2": 27.1, "shortest_distances_A": {"bicrystal": {"Si–Si": 2.33, "Si–Ti": 2.46, "Ti–Ti": 2.96}, "bulk": {"Si–Si": 2.52, "Si–Ti": 2.55, "Ti–Ti": 3.19}}, "roomiest_hole's_radius_A": {"bicrystal": 2.11, "bulk": 1.74}}, "r²SCAN_sites": {"about": "The 12 most disturbed of the boundary's unlike sites, and then the bulk's.", "columns": ["element", "height_over_the_boundary_A", "in_each_repeat", "bonds", "shortest_bond_A", "mean_bond_A", "voronoi_volume_A3", "bader_charge_e"], "rows": [["Si", 0.17, 1, 4, 2.58, 2.61, 14.0, -0.76], ["Si", 0.44, 1, 5, 2.52, 2.76, 14.5, -0.51], ["Si", 1.05, 1, 4, 2.56, 2.75, 13.6, -0.32], ["Si", -0.65, 1, 5, 2.5, 2.72, 13.8, -0.6], ["Ti", -0.36, 1, 9, 2.5, 2.68, 15.3, 1.23], ["Si", -0.86, 1, 5, 2.53, 2.65, 13.7, -0.74], ["Si", -1.68, 1, 4, 2.51, 2.69, 15.0, -0.53], ["Ti", 1.71, 1, 10, 2.56, 2.68, 14.7, 1.25], ["Ti", -1.22, 1, 10, 2.52, 2.73, 15.3, 1.25], ["Si", -1.9, 1, 6, 2.6, 2.72, 13.9, -0.74], ["Ti", 0.77, 1, 9, 2.53, 2.65, 14.5, 1.2], ["Si", -2.7, 1, 5, 2.5, 2.71, 13.7, -0.65], ["Ti", "bulk", null, 10, 2.55, 2.67, 14.0, 1.25], ["Si", "bulk", null, 5, 2.55, 2.67, 13.9, -0.62]]}, "r²SCAN_other_forms": [{"repeat_in_coincidence_cells": 1, "boundary_energy_J_m2": 1.436, "excess_volume_A3_per_A2": 0.14}, {"repeat_in_coincidence_cells": 2, "boundary_energy_J_m2": 1.459, "excess_volume_A3_per_A2": 0.17}], "r²SCAN_structure": {"about": "The relaxed bicrystal, in Cartesian Å. One boundary lies at z = 14.36, and the other at about 0.", "cell": [[4.779, 0.0, 0.0], [2.389, 9.266, 0.0], [0.0, 0.0, 28.721]], "atoms": ["Si 4.11 0.42 0.17", "Si 2.64 2.33 0.44", "Ti 4.02 4.82 0.77", "Si 1.65 0.05 1.05", "Si 1.62 5.88 1.31", "Ti 5.20 2.19 1.71", "Si 4.02 7.17 2.00", "Ti 6.41 8.50 2.53", "Si 2.87 3.33 2.54", "Si 5.22 4.54 3.02", "Si 1.59 0.49 3.37", "Ti 2.80 5.71 3.59", "Si 3.99 1.64 3.91", "Si 5.20 6.93 4.18", "Ti 1.58 2.88 4.58", "Si 2.78 8.17 4.83", "Si 3.98 4.09 5.17", "Ti 2.79 0.07 5.53", "Si 1.60 5.39 5.82", "Si 0.39 1.25 6.13", "Ti 4.00 6.56 6.41", "Si 2.81 2.55 6.77", "Si 6.38 7.72 7.08", "Ti 5.19 3.74 7.36", "Si 3.97 8.99 7.75", "Si 2.81 4.93 7.97", "Ti 3.98 0.94 8.36", "Si 5.17 6.21 8.66", "Si 1.60 2.12 8.90", "Ti 2.78 7.36 9.34", "Si 4.01 3.44 9.58", "Si 5.15 8.57 9.91", "Ti 1.62 4.60 10.20", "Si 0.39 0.60 10.61", "Si 4.00 5.70 10.88", "Ti 2.83 1.75 11.08", "Si 6.27 7.04 11.55", "Si 5.37 2.84 11.66", "Ti 3.91 8.17 12.15", "Si 2.78 4.04 12.46", "Si 3.80 0.08 12.68", "Ti 5.21 5.16 13.14", "Si 2.67 6.32 13.50", "Si 4.29 2.57 13.71", "Ti 1.95 1.75 14.00", "Si 3.05 8.84 14.53", "Si 4.53 6.93 14.80", "Ti 3.14 4.45 15.13", "Si 5.52 9.22 15.41", "Si 5.55 3.39 15.67", "Ti 1.97 7.08 16.07", "Si 3.14 2.10 16.36", "Ti 0.76 0.77 16.89", "Si 4.30 5.93 16.90", "Si 1.95 4.72 17.38", "Si 5.58 8.78 17.73", "Ti 4.37 3.56 17.95", "Si 3.18 7.63 18.27", "Si 1.97 2.33 18.54", "Ti 5.59 6.39 18.94", "Si 4.39 1.10 19.19", "Si 3.19 5.18 19.53", "Ti 4.38 9.19 19.89", "Si 5.57 3.88 20.18", "Si 6.78 8.01 20.49", "Ti 3.17 2.70 20.77", "Si 4.36 6.71 21.13", "Si 0.78 1.55 21.44", "Ti 1.98 5.52 21.72", "Si 3.20 0.28 22.11", "Si 4.36 4.34 22.33", "Ti 3.19 8.33 22.72", "Si 2.00 3.06 23.02", "Si 5.57 7.15 23.26", "Ti 4.39 1.90 23.70", "Si 3.16 5.83 23.94", "Si 2.02 0.70 24.27", "Ti 5.55 4.67 24.56", "Si 6.78 8.67 24.97", "Si 3.17 3.57 25.24", "Ti 4.34 7.51 25.44", "Si 0.90 2.23 25.91", "Si 1.80 6.43 26.02", "Ti 3.26 1.09 26.51", "Si 4.39 5.23 26.82", "Si 3.37 9.19 27.04", "Ti 1.96 4.10 27.50", "Si 4.50 2.94 27.86", "Si 2.88 6.69 28.07", "Ti 5.22 7.51 28.36"]}, "notes_on_the_results": {"doubts": ["In r²SCAN the cleaved cell is spin-polarised."]}, "run_times": ["search for the boundary's low forms, on the learned potential NEP89 (in LAMMPS) and the learned potential PET-MAD, 2 runs: 866 to 1,001 s each on 16 vCPUs (AMD EPYC).", "r²SCAN relaxation of the bulk, in our DFT code (6 atoms): 95 s on 16 vCPUs (AMD EPYC).", "r²SCAN relaxation of one form of the boundary, with single points of it and of the perfect crystal, in our DFT code, 3 runs (84 to 90 atoms): 218 to 361 s each on 16 vCPUs (AMD EPYC).", "r²SCAN relaxation of one form of the boundary, with single points of it and of the perfect crystal, in our DFT code (168 atoms): 432 s on 32 vCPUs (AMD EPYC).", "r²SCAN single points of the bicrystal and the perfect crystal, in our DFT code, 2 runs (84 to 90 atoms): 773 to 1,090 s each on 16 vCPUs (AMD EPYC).", "search for the weakest cut, on the learned potential PET-MAD (90 atoms): 170 s on 16 vCPUs (AMD EPYC).", "r²SCAN relaxation and single point of the cleaved cell, in our DFT code, 2 runs (90 atoms): 786 to 955 s each on 32 vCPUs (AMD EPYC).", "PBEsol relaxation of the bulk, in our DFT code (6 atoms): 78 s on 16 vCPUs (AMD EPYC).", "PBEsol single points of the bicrystal and the perfect crystal, in our DFT code (90 atoms): 607 s on 16 vCPUs (AMD EPYC).", "PBEsol single point of the cleaved cell, in our DFT code (90 atoms): 201 s on 32 vCPUs (AMD EPYC).", "RPBE relaxation of the bulk, in our DFT code (6 atoms): 65 s on 16 vCPUs (AMD EPYC).", "RPBE single points of the bicrystal and the perfect crystal, in our DFT code (90 atoms): 537 s on 16 vCPUs (AMD EPYC).", "RPBE single point of the cleaved cell, in our DFT code (90 atoms): 236 s on 32 vCPUs (AMD EPYC).", "r²SCAN single points of the bicrystal and the perfect crystal, in our DFT code (168 atoms): 614 s on 32 vCPUs (AMD EPYC)."]}